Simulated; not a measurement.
{"material": "Fm-3m AgBr(100) on R-3m Ba₃As₂O₈(0001)", "family": "junctions of semiconductors and insulators", "design": {"substrate": "Ba3As2O8", "film": "AgBr", "fit": 1}, "method": "One abrupt interface between two stoichiometric slabs in vacuum, at 0 K, with the film strained to the substrate. Indices are on the axes of each space group's standard setting. Each crystal was relaxed beforehand in r²SCAN+rVV10 in VASP. The learned potential PET-MAD ranked its faces and endings, and with D3 chose the arrangement, and but for magnetic metals and some other magnets set the film's thinning and inner displacements and each slab's far face, which DFT holds as they are. r²SCAN+rVV10 in our DFT code (PAW, 480 eV, dipole correction) relaxed up to 6 Å on each side of the interface, and the same atoms of each slab alone, for up to three pairs of endings. The values are those of the pair with the highest work of separation less the cost of its two cuts, which is the potential's less what the bare slabs gain in DFT. Band edges are those of the unstrained bulk crystals in HSE06, plus any spin–orbit shift from r²SCAN in VASP, lined up by the atoms' potentials in each slab's middle, and followed to the interface along any field there.", "check_against_measurements": {"summary": "The valence offsets were compared with published measurements on 103 pairs, whatever face was measured, and the conduction offsets on 40, many of them derived from measured gaps. They were 0.91 and 0.93 eV off (root mean square). Half of the valence offsets were within 0.38 eV, but 19 missed by over 1 eV, and the worst by 3.9 eV. Sorted afterwards, those with a face that is said to be made neutral by a partly filled plane, or with a warning of a field, did no better than predicting no change, and those with a gap of over 6 eV were about 1.2 eV off. The work and the dipole are unchecked. About a fifth of the library was added after this comparison: most of its magnets, ordered alloys and semimetals, every crystal of over 24 atoms, and those with Pr, Nd or a noble gas.", "properties": {"valence offset": {"bar": "missed, with a mean error in a change of 0.92 eV, against a bar of 0.35 and 1.76 for predicting no change", "least_change_taken_as_resolved": "0.95 eV"}, "conduction offset": {"bar": "missed, with a mean error in a change of 0.70 eV, against a bar of 0.35 and 1.42 for predicting no change", "least_change_taken_as_resolved": "0.95 eV"}}}, "known_limit": "Our DFT code often warns that a k-mesh, which is shifted off Γ, lacks the crystal's symmetry. For 107 bulk crystals with that warning, the HSE06 gaps were within 0.1 eV of VASP's. Its effect on the slabs is untested.", "warnings": ["Nothing tests how far the two crystals would react in time, or whether this interface could be grown. Other faces, endings or oxygen contents can give very different values."], "caution": "Some of these results are doubtful; see the notes after them.", "substrate": {"formula": "Ba3As2O8", "space_group": "R-3m", "lattice_lengths_A": [5.752, 5.752, 21.204], "face": "(0001)", "cells_in_the_ending": 1, "outer_planes_before_relaxing": "Ba, O₃ at 0.6 Å, As at 1.1 Å, BaO₂ at 2.7 Å", "on_the_relaxed_bare_face": "each element's outermost atom lies at a depth of 0.0 Å for Ba, 0.4 Å for O and 1.0 Å for As", "hse06_gap_eV": 6.27, "r2scan_rvv10_gap_without_spin_orbit_coupling_eV": 5.1, "spin_orbit_coupling_included": true, "bare_ionisation_energy_eV": 5.75, "bare_electron_affinity_eV": -0.52}, "film": {"formula": "AgBr", "space_group": "Fm-3m", "lattice_lengths_A": [5.74, 5.74, 5.74], "face": "(100)", "cells_in_the_ending": 1, "outer_planes_before_relaxing": "AgBr, AgBr at 2.9 Å", "on_the_relaxed_bare_face": "each element's outermost atom lies at a depth of 0.0 Å for Br and 0.4 Å for Ag", "note": "The lattice lengths are the unstrained crystal's, and the bare levels the strained film's.", "hse06_gap_eV": 1.94, "r2scan_rvv10_gap_without_spin_orbit_coupling_eV": 1.24, "spin_orbit_coupling_included": true, "bare_ionisation_energy_eV": 6.09, "bare_electron_affinity_eV": 4.14}, "fit": "5 cells of AgBr(100) on 3 of Ba₃As₂O₈(0001), with [001] along [1-210], in 86.0 Å² and 197 atoms; the film is strained by +4.1% and +0.2% in the plane and −1.7% along its normal", "values": {"valence_offset_eV": 1.86, "conduction_offset_eV": -2.47, "work_of_separation_J_per_m2": 0.55, "shortest_distance_across_A": 2.26, "interface_dipole_eV": 2.19, "alignment": "straddling (type I), with the lower conduction edge in AgBr and the higher valence edge in AgBr"}, "standard_errors": {}, "definitions": {"valence_offset_eV": "The film's valence edge less the substrate's.", "conduction_offset_eV": "The film's conduction edge less the substrate's.", "work_of_separation_J_per_m2": "The energy to part the interface into two relaxed slabs, with the film still strained.", "shortest_distance_across_A": "The shortest distance between an atom of the substrate and one of the film.", "interface_dipole_eV": "How far joining raises the film's levels against the substrate's, from where a common vacuum level puts them."}, "search": ["the learned potential PET-MAD, with D3's dispersion, relaxed 32 placings, and has a work of separation of 0.51 J/m² for this one", "Ba₃As₂O₈ ends, before relaxing and in one cell of its face, in Ba, O₃ at 0.6 Å, As at 1.1 Å, BaO₂ at 2.7 Å", "AgBr ends, before relaxing and in one cell of its face, in AgBr, AgBr at 2.9 Å"], "other_endings": [], "bonding": "shortest distance across 2.26 Å (Ag–O, the film's atom first); contacts within 1.17 times their covalent radii and 0.7 Å of both atoms' shortest: Ag–O 2.3 per nm² at 2.26–2.47 Å, Br–Ba 5.8 per nm² at 3.24–3.65 Å, Ag–Ba 1.2 per nm² at 3.48 Å", "structure": {"cell_A": [[5.752, 0.0, 0.0], [-2.876, 14.944, 0.0], [0.0, 0.0, 56.0]], "symbols": "Ba O O O As O Ba O As O O O Ba Ba O O O As O Ba O As O O O Ba Ba O O O As O Ba O As O O O Ba Ba O O O As O Ba O As O O O Ba Ba O O O As O Ba O As O O O Ba Ba O O O As O Ba O As O O O Ba Ba O O O As O Ba O As O O O Ba Ba O O O As O Ba O As O O O Ba Ba O O O As O Ba O As O O O Ba Ag Br Ag Br Ag Br Ag Br Ag Br Ag Br Ag Br Ag Br Ag Br Ag Br Ag Br Ag Br Ag Br Ag Br Ag Br Ag Br Ag Br Ag Br Ag Br Ag Br Ag Br Ag Br Ag Br Ag Br Ag Br Ag Br Ag Br Ag Br Ag Br Ag Br Ag Br Ag Br Ag Br Ag Br Ag Br Ag Br Ag Br Ag Br Ag Br Ag Br", "substrate_atoms": 117, "positions_from_the_learned_potential_A": [[-2.87, 14.94, 6.99], [4.26, 2.44, 7.42], [1.51, 2.47, 7.43], [2.86, 0.08, 7.42], [2.88, 1.66, 8.02], [2.88, 14.94, 9.45], [0.0, 3.33, 9.5], [2.88, 1.65, 9.71], [-2.88, 14.94, 11.14], [1.49, 4.18, 11.7], [4.26, 4.18, 11.7], [-0.0, 1.6, 11.7], [2.88, 1.66, 12.26], [-0.0, 3.32, 13.91], [1.39, 0.8, 14.48], [4.36, 0.8, 14.48], [2.88, 3.38, 14.48], [5.75, 0.0, 15.06], [0.0, 3.32, 16.49], [2.88, 1.66, 16.62], [2.88, 4.98, 16.75], [-0.0, 3.32, 18.18], [4.36, 2.52, 18.76], [1.39, 2.52, 18.76], [0.0, 4.92, 18.76], [5.75, 0.0, 19.33], [2.88, 1.66, 20.98], [1.41, 4.12, 21.59], [4.39, 4.11, 21.53], [0.03, 1.72, 21.53], [0.01, 3.32, 22.12], [2.87, 1.57, 23.59], [0.05, 0.04, 23.71], [-0.04, 3.28, 23.81], [2.9, 1.65, 25.28], [1.51, 0.91, 25.91], [4.25, 0.77, 25.84], [2.96, 3.24, 25.81], [0.21, 3.48, 26.31], [2.88, 4.98, 6.99], [1.38, 7.43, 7.42], [-1.37, 7.45, 7.43], [-0.01, 5.06, 7.42], [0.0, 6.64, 8.02], [2.88, 4.98, 9.45], [2.88, 8.31, 9.5], [-0.0, 6.63, 9.71], [2.88, 4.98, 11.14], [-1.39, 9.16, 11.7], [1.39, 9.16, 11.7], [2.88, 6.58, 11.7], [-0.0, 6.64, 12.26], [2.88, 8.3, 13.91], [4.26, 5.78, 14.48], [1.49, 5.78, 14.48], [0.0, 8.36, 14.48], [2.88, 4.98, 15.06], [2.88, 8.3, 16.49], [0.0, 6.64, 16.62], [-0.0, 9.96, 16.75], [2.88, 8.3, 18.18], [1.49, 7.5, 18.76], [4.26, 7.5, 18.76], [2.88, 9.91, 18.76], [2.88, 4.98, 19.33], [0.0, 6.64, 20.98], [-1.54, 9.09, 21.52], [1.43, 9.1, 21.55], [2.81, 6.7, 21.54], [2.83, 8.3, 22.1], [-0.36, 6.6, 23.56], [2.99, 4.98, 23.72], [2.81, 8.32, 23.79], [-0.1, 6.67, 25.23], [4.38, 5.83, 26.02], [1.35, 5.91, 25.63], [-0.08, 8.25, 25.79], [2.67, 8.34, 26.28], [0.0, 9.96, 6.99], [-1.5, 12.41, 7.42], [1.51, 12.43, 7.43], [2.86, 10.04, 7.42], [2.88, 11.62, 8.02], [0.0, 9.96, 9.45], [0.0, 13.29, 9.5], [2.88, 11.61, 9.71], [0.0, 9.96, 11.14], [1.49, 14.14, 11.7], [-1.49, 14.14, 11.7], [0.0, 11.57, 11.7], [2.88, 11.62, 12.26], [0.0, 13.28, 13.91], [1.39, 10.76, 14.48], [-1.39, 10.76, 14.48], [2.88, 13.34, 14.48], [0.0, 9.96, 15.06], [0.0, 13.28, 16.49], [2.88, 11.62, 16.62], [2.88, 14.94, 16.75], [0.0, 13.28, 18.18], [-1.39, 12.48, 18.76], [1.39, 12.48, 18.76], [0.0, 14.89, 18.76], [0.0, 9.96, 19.33], [2.88, 11.62, 20.98], [1.42, 14.08, 21.55], [-1.35, 14.09, 21.57], [0.03, 11.69, 21.54], [0.03, 13.28, 22.12], [3.2, 11.59, 23.57], [-0.14, 9.97, 23.71], [0.08, 13.26, 23.81], [2.9, 11.64, 25.23], [1.47, 10.86, 25.63], [-1.57, 10.86, 26.05], [2.85, 13.24, 25.8], [0.07, 13.2, 26.32], [4.19, 2.21, 48.76], [1.31, 2.22, 49.01], [1.32, 2.22, 46.19], [4.19, 2.22, 46.01], [4.18, 2.21, 43.24], [1.3, 2.21, 43.24], [1.3, 2.21, 40.42], [4.18, 2.21, 40.42], [4.18, 2.21, 37.6], [1.3, 2.21, 37.6], [1.3, 2.21, 34.78], [4.18, 2.21, 34.78], [4.31, 2.52, 31.97], [1.35, 2.26, 31.96], [2.83, 0.71, 30.21], [4.39, 2.55, 29.07], [-1.57, 8.19, 48.76], [1.31, 8.19, 49.01], [1.32, 8.2, 46.19], [-1.56, 8.2, 46.01], [-1.57, 8.19, 43.24], [1.3, 8.19, 43.24], [1.3, 8.19, 40.42], [-1.57, 8.19, 40.42], [-1.57, 8.19, 37.6], [1.3, 8.19, 37.6], [1.3, 8.19, 34.78], [-1.57, 8.19, 34.78], [-1.54, 8.19, 32.0], [1.32, 8.19, 32.07], [1.02, 8.18, 29.35], [4.02, 8.19, 29.21], [1.31, 5.2, 48.76], [4.18, 5.21, 49.01], [4.19, 5.21, 46.19], [1.32, 5.21, 46.01], [1.3, 5.2, 43.24], [4.18, 5.2, 43.24], [4.18, 5.2, 40.42], [1.3, 5.2, 40.42], [1.3, 5.2, 37.6], [4.18, 5.2, 37.6], [4.18, 5.2, 34.78], [1.3, 5.2, 34.78], [1.31, 5.17, 31.8], [4.19, 5.31, 31.92], [4.01, 5.43, 28.4], [1.27, 5.46, 28.98], [-1.57, 14.17, 48.76], [1.31, 14.17, 49.01], [1.32, 14.18, 46.19], [-1.56, 14.17, 46.01], [-1.57, 14.17, 43.24], [1.3, 14.17, 43.24], [1.3, 14.17, 40.42], [-1.57, 14.17, 40.42], [-1.57, 14.17, 37.6], [1.3, 14.17, 37.6], [1.3, 14.17, 34.78], [-1.57, 14.17, 34.78], [-1.55, 13.88, 32.03], [1.38, 14.08, 31.96], [5.52, 0.37, 27.68], [-1.65, 13.76, 29.14], [1.31, 11.18, 48.76], [-1.57, 11.18, 49.01], [-1.56, 11.19, 46.19], [1.32, 11.19, 46.01], [1.3, 11.18, 43.24], [-1.57, 11.18, 43.24], [-1.57, 11.18, 40.42], [1.3, 11.18, 40.42], [1.3, 11.18, 37.6], [-1.57, 11.18, 37.6], [-1.57, 11.18, 34.78], [1.3, 11.18, 34.78], [1.27, 11.16, 31.78], [-1.59, 11.08, 31.92], [-1.7, 10.94, 28.48], [1.22, 10.91, 28.95]], "relaxed_positions_A": [[-2.87, 14.94, 6.99], [4.26, 2.44, 7.42], [1.51, 2.47, 7.43], [2.86, 0.08, 7.42], [2.88, 1.66, 8.02], [2.88, 14.94, 9.45], [0.0, 3.33, 9.5], [2.88, 1.65, 9.71], [-2.88, 14.94, 11.14], [1.49, 4.18, 11.7], [4.26, 4.18, 11.7], [0.0, 1.6, 11.7], [2.88, 1.66, 12.26], [0.0, 3.32, 13.91], [1.39, 0.8, 14.48], [4.36, 0.8, 14.48], [2.88, 3.38, 14.48], [5.75, 0.0, 15.06], [0.0, 3.32, 16.49], [2.88, 1.66, 16.62], [2.88, 4.98, 16.75], [0.0, 3.32, 18.18], [4.36, 2.52, 18.76], [1.39, 2.52, 18.76], [0.0, 4.92, 18.76], [5.75, 0.0, 19.33], [2.88, 1.66, 20.98], [1.41, 4.12, 21.59], [4.39, 4.11, 21.52], [0.03, 1.73, 21.53], [0.02, 3.32, 22.11], [2.88, 1.57, 23.58], [0.05, 0.04, 23.71], [-0.04, 3.28, 23.8], [2.91, 1.65, 25.27], [1.51, 0.92, 25.9], [4.26, 0.77, 25.83], [2.98, 3.25, 25.8], [0.23, 3.48, 26.32], [2.88, 4.98, 6.99], [1.38, 7.43, 7.42], [-1.37, 7.45, 7.43], [-0.01, 5.06, 7.42], [0.0, 6.64, 8.02], [2.88, 4.98, 9.45], [2.88, 8.31, 9.5], [-0.0, 6.63, 9.71], [2.88, 4.98, 11.14], [-1.39, 9.16, 11.7], [1.39, 9.16, 11.7], [2.88, 6.58, 11.7], [0.0, 6.64, 12.26], [2.88, 8.3, 13.91], [4.26, 5.78, 14.48], [1.49, 5.78, 14.48], [0.0, 8.36, 14.48], [2.88, 4.98, 15.06], [2.88, 8.3, 16.49], [0.0, 6.64, 16.62], [0.0, 9.96, 16.75], [2.88, 8.3, 18.18], [1.49, 7.5, 18.76], [4.26, 7.5, 18.76], [2.88, 9.91, 18.76], [2.88, 4.98, 19.33], [0.0, 6.64, 20.98], [-1.54, 9.09, 21.51], [1.44, 9.11, 21.54], [2.81, 6.7, 21.54], [2.83, 8.31, 22.09], [-0.36, 6.61, 23.56], [3.01, 4.98, 23.72], [2.82, 8.34, 23.78], [-0.1, 6.67, 25.23], [4.39, 5.83, 26.02], [1.36, 5.91, 25.62], [-0.07, 8.26, 25.79], [2.68, 8.35, 26.27], [0.0, 9.96, 6.99], [-1.5, 12.41, 7.42], [1.51, 12.43, 7.43], [2.86, 10.04, 7.42], [2.88, 11.62, 8.02], [0.0, 9.96, 9.45], [0.0, 13.29, 9.5], [2.88, 11.61, 9.71], [0.0, 9.96, 11.14], [1.49, 14.14, 11.7], [-1.49, 14.14, 11.7], [0.0, 11.57, 11.7], [2.88, 11.62, 12.26], [0.0, 13.28, 13.91], [1.39, 10.76, 14.48], [-1.39, 10.76, 14.48], [2.88, 13.34, 14.48], [0.0, 9.96, 15.06], [0.0, 13.28, 16.49], [2.88, 11.62, 16.62], [2.88, 14.94, 16.75], [0.0, 13.28, 18.18], [-1.39, 12.48, 18.76], [1.39, 12.48, 18.76], [0.0, 14.89, 18.76], [0.0, 9.96, 19.33], [2.88, 11.62, 20.98], [1.42, 14.08, 21.54], [-1.35, 14.08, 21.56], [0.04, 11.69, 21.54], [0.03, 13.28, 22.12], [3.2, 11.62, 23.56], [-0.15, 9.97, 23.71], [0.09, 13.27, 23.81], [2.9, 11.65, 25.23], [1.47, 10.86, 25.61], [-1.57, 10.86, 26.04], [2.86, 13.24, 25.8], [0.07, 13.2, 26.34], [4.2, 2.21, 48.74], [1.33, 2.21, 48.98], [1.33, 2.22, 46.16], [4.21, 2.22, 45.98], [4.19, 2.21, 43.22], [1.32, 2.21, 43.22], [1.32, 2.21, 40.39], [4.19, 2.21, 40.39], [4.19, 2.21, 37.57], [1.32, 2.21, 37.57], [1.32, 2.21, 34.75], [4.19, 2.21, 34.75], [4.29, 2.49, 31.97], [1.33, 2.26, 31.93], [2.82, 0.7, 30.2], [4.35, 2.55, 29.04], [-1.55, 8.19, 48.74], [1.33, 8.19, 48.98], [1.33, 8.2, 46.16], [-1.54, 8.19, 45.98], [-1.56, 8.19, 43.22], [1.32, 8.19, 43.22], [1.32, 8.19, 40.39], [-1.56, 8.19, 40.39], [-1.56, 8.19, 37.57], [1.32, 8.19, 37.57], [1.32, 8.19, 34.75], [-1.56, 8.19, 34.75], [-1.59, 8.18, 32.01], [1.29, 8.19, 32.05], [1.04, 8.19, 29.34], [4.03, 8.18, 29.21], [1.33, 5.2, 48.74], [4.2, 5.2, 48.98], [4.21, 5.21, 46.16], [1.33, 5.2, 45.98], [1.32, 5.2, 43.22], [4.19, 5.2, 43.22], [4.19, 5.2, 40.39], [1.32, 5.2, 40.39], [1.32, 5.2, 37.57], [4.19, 5.2, 37.57], [4.19, 5.2, 34.75], [1.32, 5.2, 34.75], [1.3, 5.19, 31.83], [4.17, 5.28, 31.89], [3.96, 5.42, 28.41], [1.23, 5.48, 28.98], [-1.55, 14.17, 48.74], [1.33, 14.17, 48.98], [1.33, 14.18, 46.16], [-1.54, 14.17, 45.98], [-1.56, 14.16, 43.22], [1.32, 14.16, 43.22], [1.32, 14.16, 40.39], [-1.56, 14.16, 40.39], [-1.56, 14.16, 37.57], [1.32, 14.16, 37.57], [1.32, 14.16, 34.75], [-1.56, 14.16, 34.75], [-1.56, 13.9, 32.02], [1.37, 14.07, 31.94], [5.53, 0.35, 27.65], [-1.67, 13.75, 29.14], [1.33, 11.18, 48.74], [-1.55, 11.18, 48.98], [-1.54, 11.19, 46.16], [1.33, 11.18, 45.98], [1.32, 11.18, 43.22], [-1.56, 11.18, 43.22], [-1.56, 11.18, 40.39], [1.32, 11.18, 40.39], [1.32, 11.18, 37.57], [-1.56, 11.18, 37.57], [-1.56, 11.18, 34.75], [1.32, 11.18, 34.75], [1.29, 11.15, 31.8], [-1.58, 11.08, 31.89], [-1.68, 10.92, 28.52], [1.21, 10.9, 28.94]], "largest_force_eV_per_A": 0.054}, "notes_on_the_results": {"warnings": ["The joined cell has rearranged, moving an atom of Ag in AgBr by 2.4 Å, and another search could end elsewhere.", "The crystals have begun to react or mix, and the values include that. These atoms have lost at least half of their shortest bonds to their own crystal, and are bonded to the other: 1 Ag of AgBr (from Br to O)."]}, "run_times": ["structure search with the learned potential PET-MAD and D3 (197 atoms): 532 s on 16 vCPUs (AMD EPYC).", "r²SCAN+rVV10 potentials and edges of a bulk crystal in our DFT code, 2 runs (2 to 13 atoms): 5 to 8 s each on 16 vCPUs (AMD EPYC).", "HSE06 band edges of a bulk crystal in our DFT code, 2 runs (2 to 13 atoms): 5 to 15 s each on 16 vCPUs (AMD EPYC).", "r²SCAN+rVV10 relaxation of a slab in our DFT code, 3 runs (80 to 197 atoms): 107 to 1,347 s each on 16 vCPUs (AMD EPYC, Intel Xeon).", "r²SCAN+rVV10 single point of a slab in our DFT code, 3 runs (80 to 197 atoms): 54 to 553 s each on 16 vCPUs (AMD EPYC, Intel Xeon)."]}